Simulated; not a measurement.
{"formula": "Li3AuO2", "space_group": "P4_2/mnm", "property": "orbital make-up of the electronic states", "method": {"name": "r²SCAN, with Löwdin's projections of the states", "program": "our DFT code", "known_error": "In our tests on 61 crystals, our DFT code and VASP agreed within 0.05 eV on a centre and 1 point on a share nine times in ten, but another choice of orbitals often changes a share by 10 to 60% of itself, and typically moves a centre by 0.1 eV, or by 0.3 for an early metal's d and 0.7 for a metal's p."}, "notes": ["Our DFT code projects the states on free atoms' orbitals, made orthogonal by Löwdin's method, and our own script averages over energy, so counts and shares are approximate.", "A shell's centre is the mean energy of the middle 80% of its filled states, over all its element's atoms, and its marks are the means around their 10% and 90% points. Its count includes its share of the bonds, so a formally empty shell has one too.", "What a shell has below the lowest energy that is counted, as in the 2s bands of N, O and F, is left out, so its count can be short.", "Energies are from the valence-band top, and states are counted down to −12 eV. A shell may have gaps between its marks, so its centre is a mean and needn't be a level. Weight in a distant band can pull a mark far out, and the centre too.", "The shares of the highest filled and the lowest empty state are means over any states that are degenerate with them. Those within 0.3 eV can differ, since a flatter band nearby can outweigh that state.", "These states are calculated without spin–orbit coupling, which would split Au 5d.", "The remaining notes are on the crystal's structure and ground state.", "In our tests on compounds of Rh, Ir, Pd, Pt or Au with oxygen or a halogen, the gap in r²SCAN was typically 30 to 50% narrower than HSE06's, which may itself be too wide.", "With spin–orbit coupling a gap in r²SCAN is usually too narrow, so it needn't be nearer the real one than the gap without."], "caution": "Some of these results are doubtful; see the notes after them.", "values": {"filled_shells": {"Au 5d": {"electrons_per_atom": 9.4, "centre_eV": -2.77, "lower_mark_eV": -4.5, "upper_mark_eV": -0.5}, "O 2p": {"electrons_per_atom": 5.3, "centre_eV": -2.33, "lower_mark_eV": -4.7, "upper_mark_eV": -0.3}}, "shares_within_0.3_eV_of_the_valence_band_top_percent": {"O 2p": 63, "Au 5d": 33, "the rest": 4}, "shares_within_0.3_eV_of_the_conduction_band_bottom_percent": {"O 2p": 16, "Au 5d": 3, "the rest": 81}, "shares_of_the_highest_filled_state_percent": {"O 2p": 55, "Au 5d": 32, "the rest": 12}, "shares_of_the_lowest_empty_state_percent": {"O 2p": 16, "the rest": 84}}, "structure": {"cell": {"a": 8.7, "c": 3.782}, "sites": [["Li", "4f", 0.187, 0.187, 0], ["Li", "8i", 0.1401, 0.5115, 0], ["Au", "4g", 0.1447, 0.8553, 0], ["O", "8i", 0.0159, 0.3117, 0]], "relaxed_in": "r²SCAN", "starting_structure": "a guess, made by putting other elements into another crystal's structure, and relaxing or resizing it with learned potentials"}, "ground_state": {"method": "r²SCAN", "program": "our DFT code", "energy_above_hull_meV_per_atom": 57, "magnetic_order": "none"}, "notes_on_the_results": {"notes": ["The rest of the states lies in shells that aren't named, such as most elements' outer s, or in no orbital, as between the atoms. At the conduction-band bottom it is so large that the named shells are a poor description. Most metals' empty p shells aren't projected on, so their neighbours' counts and shares take in part of that weight."]}, "run_times": {"this_property": ["Our DFT code, r²SCAN single point with density of states (24 atoms, 63 k-points, 735-point k-mesh for the density of states): 13 s on 16 vCPUs (Intel Xeon)."]}}